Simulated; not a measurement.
{"material": "C2/m As₂Te₃(001) on P2₁/m Zn₃Mo₂O₉(001)", "family": "junctions of semiconductors and insulators", "design": {"substrate": "Zn3Mo2O9", "film": "As2Te3", "fit": 1}, "method": "One abrupt interface between two stoichiometric slabs in vacuum, at 0 K, with the film strained to the substrate. Indices are on the axes of each space group's standard setting. Each crystal was relaxed beforehand in r²SCAN+rVV10 in VASP. The learned potential PET-MAD ranked its faces and endings, and with D3 chose the arrangement, and but for magnetic metals and some other magnets set the film's thinning and inner displacements and each slab's far face, which DFT holds as they are. r²SCAN+rVV10 in our DFT code (PAW, 480 eV, dipole correction) relaxed up to 6 Å on each side of the interface, and the same atoms of each slab alone, for up to three pairs of endings. The values are those of the pair with the highest work of separation less the cost of its two cuts, which is the potential's less what the bare slabs gain in DFT. Band edges are those of the unstrained bulk crystals in HSE06, plus any spin–orbit shift from r²SCAN in VASP, lined up by the atoms' potentials in each slab's middle, and followed to the interface along any field there.", "check_against_measurements": {"summary": "The valence offsets were compared with published measurements on 103 pairs, whatever face was measured, and the conduction offsets on 40, many of them derived from measured gaps. They were 0.91 and 0.93 eV off (root mean square). Half of the valence offsets were within 0.38 eV, but 19 missed by over 1 eV, and the worst by 3.9 eV. Sorted afterwards, those with a face that is said to be made neutral by a partly filled plane, or with a warning of a field, did no better than predicting no change, and those with a gap of over 6 eV were about 1.2 eV off. The work and the dipole are unchecked. About a fifth of the library was added after this comparison: most of its magnets, ordered alloys and semimetals, every crystal of over 24 atoms, and those with Pr, Nd or a noble gas.", "properties": {"valence offset": {"bar": "missed, with a mean error in a change of 0.92 eV, against a bar of 0.35 and 1.76 for predicting no change", "least_change_taken_as_resolved": "0.95 eV"}, "conduction offset": {"bar": "missed, with a mean error in a change of 0.70 eV, against a bar of 0.35 and 1.42 for predicting no change", "least_change_taken_as_resolved": "0.95 eV"}}}, "known_limit": "Our DFT code often warns that a k-mesh, which is shifted off Γ, lacks the crystal's symmetry. For 107 bulk crystals with that warning, the HSE06 gaps were within 0.1 eV of VASP's. Its effect on the slabs is untested.", "warnings": ["Spin–orbit coupling may close or invert As₂Te₃'s gap, which these edges don't allow for, so they may be out by a few tenths of an eV.", "Only those faces of Zn₃Mo₂O₉ that have small cells were tried, so it may have one of lower energy.", "Nothing tests how far the two crystals would react in time, or whether this interface could be grown. Other faces, endings or oxygen contents can give very different values."], "substrate": {"formula": "Zn3Mo2O9", "space_group": "P2_1/m", "lattice_lengths_A": [7.721, 7.091, 8.348], "face": "(001)", "cells_in_the_ending": 1, "outer_planes_before_relaxing": "O, Zn₂O₄ at 0.4 Å, Mo₂O at 0.9 Å, O₂ at 2.4 Å", "on_the_relaxed_bare_face": "each element's outermost atom lies at a depth of 0.0 Å for O, 0.5 Å for Zn and 0.8 Å for Mo", "hse06_gap_eV": 4.4, "r2scan_rvv10_gap_without_spin_orbit_coupling_eV": 3.17, "spin_orbit_coupling_included": true, "bare_ionisation_energy_eV": 7.6, "bare_electron_affinity_eV": 3.19}, "film": {"formula": "As2Te3", "space_group": "C2/m", "lattice_lengths_A": [14.653, 4.022, 10.022], "face": "(001)", "cells_in_the_ending": 1, "outer_planes_before_relaxing": "As, Te at 1.0 Å, Te at 1.5 Å, As at 3.0 Å", "on_the_relaxed_bare_face": "each element's outermost atom lies at a depth of 0.0 Å for As and 0.8 Å for Te", "note": "The lattice lengths are the unstrained crystal's, and the bare levels the strained film's.", "hse06_gap_eV": 0.67, "r2scan_rvv10_gap_without_spin_orbit_coupling_eV": 0.57, "spin_orbit_coupling_included": true, "bare_ionisation_energy_eV": 4.8, "bare_electron_affinity_eV": 4.14}, "fit": "4 cells of As₂Te₃(001) on 2 of Zn₃Mo₂O₉(001), with [010] along [100], in 109.5 Å² and 288 atoms; the film is strained by −3.2% and −4.0% in the plane and +3.4% along its normal", "values": {"valence_offset_eV": 2.12, "conduction_offset_eV": -1.62, "work_of_separation_J_per_m2": 0.37, "shortest_distance_across_A": 2.49, "interface_dipole_eV": -0.68, "alignment": "straddling (type I), with the lower conduction edge in As₂Te₃ and the higher valence edge in As₂Te₃"}, "standard_errors": {"work_of_separation_J_per_m2": 0.08, "valence_offset_eV": 0.79, "conduction_offset_eV": 0.79, "interface_dipole_eV": 0.13, "shortest_distance_across_A": 0.15}, "definitions": {"valence_offset_eV": "The film's valence edge less the substrate's.", "conduction_offset_eV": "The film's conduction edge less the substrate's.", "work_of_separation_J_per_m2": "The energy to part the interface into two relaxed slabs, with the film still strained.", "shortest_distance_across_A": "The shortest distance between an atom of the substrate and one of the film.", "interface_dipole_eV": "How far joining raises the film's levels against the substrate's, from where a common vacuum level puts them.", "standard_errors": "Rough allowances for tied endings, a field in a slab, charge in r²SCAN's bands or a semimetal's gap on the k-mesh. They aren't statistical, and leave out the method's own error."}, "search": ["the learned potential PET-MAD, with D3's dispersion, relaxed 48 placings of 3 pairs of endings, and has a work of separation of 0.36 J/m² for this one", "Zn₃Mo₂O₉ ends, before relaxing and in one cell of its face, in O, Zn₂O₄ at 0.4 Å, Mo₂O at 0.9 Å, O₂ at 2.4 Å", "As₂Te₃ ends, before relaxing and in one cell of its face, in As, Te at 1.0 Å, Te at 1.5 Å, As at 3.0 Å"], "other_endings": ["in the same DFT with Zn₃Mo₂O₉ ending in Zn₂O₂, O at 1.2 Å, Zn₂O₄ at 1.6 Å, Mo₂O at 2.1 Å, which ranks 0.04 J/m² behind: valence offset +2.38 eV, conduction offset −1.36 eV, dipole −0.12 eV and work of separation 0.33 J/m², with a bare ionisation energy of 7.30 eV for Zn₃Mo₂O₉ and As–O nearest across (its joined cell's furthest atom, of As, moved 0.42 Å)", "in the same DFT with Zn₃Mo₂O₉ ending in O₂, Mo₂O at 1.9 Å, Zn₂O₄ at 2.4 Å, O at 2.8 Å (the cut goes through a plane of O₃, and leaves it partly filled, with O₂), which ranks 0.14 J/m² behind: valence offset +3.70 eV, conduction offset −0.04 eV, dipole −0.42 eV and work of separation 0.20 J/m², with a bare ionisation energy of 8.93 eV for Zn₃Mo₂O₉ and As–O nearest across (its joined cell's furthest atom, of O, moved 0.95 Å)", "another pair of endings ties with the first, in this ranking or in the potential's alone, so its values could have come first"], "bonding": "shortest distance across 2.49 Å (As–O, the film's atom first); contacts within 1.17 times their covalent radii and 0.7 Å of both atoms' shortest: Te–Zn 0.9 per nm² at 2.72 Å, As–Zn 0.9 per nm² at 2.75 Å", "structure": {"cell_A": [[0.0, 7.721, 0.0], [-14.182, 0.0, 0.0], [0.0, 0.0, 67.2]], "symbols": "O Zn Zn O O O O Zn O O Zn O Mo Mo O O O O Mo Mo O Zn O O Zn O O O O Zn Zn O O O O Zn O O Zn O Mo Mo O O O O Mo Mo O Zn O O Zn O O O O Zn Zn O O O O Zn O O Zn O Mo Mo O O O O Mo Mo O Zn O O Zn O O O O Zn Zn O O O O Zn O O Zn O Mo Mo O O O O Mo Mo O Zn O O Zn O O O O Zn Zn O O O O Zn O O Zn O Mo Mo O O O O Mo Mo O Zn O O Zn O O O O Zn Zn O O O O Zn O O Zn O Mo Mo O O O O Mo Mo O Zn O O Zn O O O As Te Te As Te Te As Te Te As As Te Te As Te Te As Te Te As As Te Te As Te Te As Te Te As As Te Te As Te Te As Te Te As As Te Te As Te Te As Te Te As As Te Te As Te Te As Te Te As As Te Te As Te Te As Te Te As As Te Te As Te Te As Te Te As As Te Te As Te Te As Te Te As As Te Te As Te Te As Te Te As As Te Te As Te Te As Te Te As As Te Te As Te Te As Te Te As", "substrate_atoms": 168, "positions_from_the_learned_potential_A": [[-1.77, 3.38, 7.4], [-3.55, 3.96, 7.56], [-7.09, 3.96, 7.56], [-5.32, 4.56, 7.48], [-1.78, 0.16, 8.53], [-6.76, 2.29, 8.83], [-3.88, 2.29, 8.84], [-1.77, 2.07, 8.84], [-0.33, 5.46, 9.04], [-3.22, 5.46, 9.05], [-5.32, 5.65, 9.08], [-5.32, 7.57, 9.24], [-1.78, 6.41, 9.47], [-5.32, 1.56, 9.58], [-1.77, 2.2, 10.8], [-5.32, 5.05, 10.96], [-1.77, 6.8, 11.18], [-5.32, 1.8, 11.31], [-1.77, 2.43, 12.54], [-5.32, 5.43, 12.67], [-1.77, 4.16, 12.83], [-1.77, 6.09, 13.0], [-6.75, 6.39, 13.11], [-3.89, 6.39, 13.11], [-5.32, 1.99, 13.24], [-0.34, 1.67, 13.28], [-3.2, 1.67, 13.28], [-5.32, 3.92, 13.58], [-1.77, 7.02, 14.71], [-3.55, 0.07, 14.76], [-7.09, 0.07, 14.76], [-5.32, 0.83, 14.81], [-1.77, 3.94, 15.94], [-6.75, 6.18, 16.24], [-3.89, 6.18, 16.24], [-1.77, 5.86, 16.28], [-0.34, 1.47, 16.41], [-3.21, 1.47, 16.41], [-5.32, 1.77, 16.52], [-5.32, 3.69, 16.69], [-1.77, 2.43, 16.85], [-5.32, 5.43, 16.98], [-1.77, 6.0, 18.22], [-5.32, 1.16, 18.37], [-1.77, 2.8, 18.57], [-5.32, 5.68, 18.72], [-1.77, 6.25, 19.96], [-5.32, 1.53, 20.09], [-1.77, 0.27, 20.25], [-1.77, 2.19, 20.42], [-6.75, 2.49, 20.53], [-3.89, 2.49, 20.53], [-5.32, 5.82, 20.66], [-0.34, 5.5, 20.7], [-3.2, 5.5, 20.7], [-5.32, 0.02, 21.0], [-1.77, 3.13, 22.13], [-3.55, 3.89, 22.18], [-7.09, 3.89, 22.18], [-5.32, 4.66, 22.22], [-1.77, 0.04, 23.36], [-6.76, 2.29, 23.79], [-3.9, 2.29, 23.79], [-1.8, 1.97, 23.7], [-0.34, 5.31, 23.9], [-3.2, 5.31, 23.83], [-5.32, 5.59, 23.94], [-5.32, 7.52, 24.05], [-1.78, 6.27, 24.28], [-5.33, 1.5, 24.49], [-1.7, 2.1, 25.66], [-5.3, 5.04, 25.83], [-1.84, 6.67, 26.0], [-5.35, 1.55, 26.25], [-1.65, 2.26, 27.39], [-5.32, 5.24, 27.57], [-1.67, 4.0, 27.75], [-1.77, 5.94, 27.78], [-6.88, 6.0, 28.07], [-3.84, 6.1, 28.07], [-5.12, 1.7, 28.18], [-0.14, 1.51, 28.01], [-3.08, 1.49, 28.1], [-5.26, 3.64, 28.29], [-8.87, 3.38, 7.4], [-10.64, 3.96, 7.56], [-0.0, 3.96, 7.56], [-12.41, 4.56, 7.48], [-8.87, 0.16, 8.53], [-13.85, 2.29, 8.83], [-10.97, 2.29, 8.84], [-8.87, 2.07, 8.84], [-7.42, 5.46, 9.04], [-10.31, 5.46, 9.05], [-12.41, 5.65, 9.08], [-12.41, 7.57, 9.24], [-8.87, 6.41, 9.47], [-12.41, 1.56, 9.58], [-8.86, 2.2, 10.8], [-12.41, 5.05, 10.96], [-8.86, 6.8, 11.18], [-12.41, 1.8, 11.31], [-8.86, 2.43, 12.54], [-12.41, 5.43, 12.67], [-8.86, 4.16, 12.83], [-8.86, 6.09, 13.0], [-13.84, 6.39, 13.11], [-10.98, 6.39, 13.11], [-12.41, 1.99, 13.24], [-7.43, 1.67, 13.28], [-10.3, 1.67, 13.28], [-12.41, 3.92, 13.58], [-8.86, 7.02, 14.71], [-10.64, 0.07, 14.76], [0.0, 0.07, 14.76], [-12.41, 0.83, 14.81], [-8.86, 3.94, 15.94], [-13.84, 6.18, 16.24], [-10.98, 6.18, 16.24], [-8.86, 5.86, 16.28], [-7.43, 1.47, 16.41], [-10.3, 1.47, 16.41], [-12.41, 1.77, 16.52], [-12.41, 3.69, 16.69], [-8.86, 2.43, 16.85], [-12.41, 5.43, 16.98], [-8.86, 6.0, 18.22], [-12.41, 1.16, 18.37], [-8.86, 2.8, 18.57], [-12.41, 5.68, 18.72], [-8.86, 6.25, 19.96], [-12.41, 1.53, 20.09], [-8.86, 0.27, 20.25], [-8.86, 2.19, 20.42], [-13.84, 2.49, 20.53], [-10.98, 2.49, 20.53], [-12.41, 5.82, 20.66], [-7.43, 5.5, 20.7], [-10.3, 5.5, 20.7], [-12.41, 0.02, 21.0], [-8.86, 3.13, 22.13], [-10.64, 3.89, 22.18], [0.0, 3.89, 22.18], [-12.41, 4.66, 22.22], [-8.86, 0.04, 23.36], [-13.87, 2.24, 23.55], [-11.0, 2.21, 23.46], [-8.86, 1.96, 23.67], [-7.41, 5.31, 23.84], [-10.28, 5.3, 23.84], [-12.39, 5.57, 23.96], [-12.44, 7.5, 24.14], [-8.85, 6.27, 24.26], [-12.42, 1.52, 24.27], [-9.09, 1.94, 25.58], [-12.24, 5.08, 25.86], [-8.82, 6.72, 25.96], [-12.36, 1.97, 25.96], [-9.15, 2.36, 27.28], [-12.33, 5.42, 27.57], [-9.26, 4.11, 27.38], [-8.91, 5.99, 27.74], [-13.85, 6.29, 27.89], [-10.86, 6.29, 28.13], [-12.43, 2.0, 27.89], [-7.68, 1.84, 28.1], [-10.54, 1.62, 28.14], [-12.46, 3.87, 28.42], [-8.97, 0.44, 59.8], [-4.34, 2.36, 58.94], [-7.91, 2.38, 58.29], [-3.54, 0.43, 56.91], [-6.02, 0.44, 55.76], [-2.54, 2.36, 55.09], [-5.02, 2.37, 53.94], [-7.67, 2.32, 52.47], [-4.15, 0.43, 51.95], [-6.57, 0.4, 50.91], [-2.77, 2.4, 49.58], [-5.19, 2.38, 48.56], [-8.75, 2.42, 48.04], [-4.31, 0.42, 46.55], [-6.8, 0.42, 45.41], [-3.31, 2.39, 44.76], [-5.81, 2.37, 43.61], [-8.45, 2.32, 42.13], [-4.93, 0.43, 41.62], [-7.36, 0.4, 40.58], [-3.55, 2.4, 39.25], [-5.98, 2.38, 38.22], [-2.45, 0.49, 37.71], [-5.1, 0.42, 36.22], [-7.61, 0.47, 35.17], [-4.09, 2.35, 34.39], [-6.5, 2.27, 33.1], [-9.22, 2.23, 31.59], [-5.69, 0.47, 30.55], [-8.24, 0.28, 30.0], [-1.88, 2.37, 59.8], [-11.43, 4.29, 58.94], [-0.82, 4.31, 58.29], [-10.63, 2.36, 56.91], [-13.11, 2.37, 55.76], [-9.63, 4.29, 55.09], [-12.12, 4.3, 53.94], [-0.58, 4.25, 52.47], [-11.24, 2.36, 51.95], [-13.66, 2.33, 50.91], [-9.86, 4.33, 49.58], [-12.28, 4.31, 48.56], [-1.66, 4.35, 48.04], [-11.4, 2.35, 46.55], [-13.9, 2.35, 45.41], [-10.4, 4.32, 44.76], [-12.9, 4.3, 43.61], [-1.36, 4.25, 42.13], [-12.02, 2.36, 41.62], [-0.27, 2.33, 40.58], [-10.64, 4.33, 39.25], [-13.07, 4.31, 38.22], [-9.54, 2.42, 37.71], [-12.19, 2.35, 36.22], [-0.49, 2.39, 35.11], [-11.18, 4.28, 34.43], [-13.67, 4.36, 33.32], [-2.2, 4.42, 32.02], [-12.88, 2.38, 31.33], [-1.18, 2.49, 30.53], [-8.97, 4.3, 59.8], [-4.34, 6.22, 58.94], [-7.91, 6.24, 58.29], [-3.54, 4.29, 56.91], [-6.02, 4.3, 55.76], [-2.54, 6.22, 55.09], [-5.02, 6.23, 53.94], [-7.67, 6.18, 52.47], [-4.15, 4.29, 51.95], [-6.57, 4.26, 50.91], [-2.77, 6.26, 49.58], [-5.19, 6.24, 48.56], [-8.75, 6.28, 48.04], [-4.31, 4.29, 46.55], [-6.8, 4.28, 45.41], [-3.31, 6.25, 44.76], [-5.81, 6.23, 43.61], [-8.45, 6.18, 42.13], [-4.93, 4.29, 41.62], [-7.36, 4.26, 40.58], [-3.55, 6.26, 39.25], [-5.98, 6.24, 38.22], [-2.45, 4.35, 37.71], [-5.1, 4.29, 36.22], [-7.51, 4.24, 34.82], [-4.08, 6.25, 34.46], [-6.56, 6.2, 33.27], [-9.18, 6.16, 31.78], [-5.67, 4.32, 31.37], [-8.08, 4.25, 30.31], [-1.88, 6.23, 59.8], [-11.43, 0.43, 58.94], [-0.82, 0.44, 58.29], [-10.63, 6.22, 56.91], [-13.11, 6.23, 55.76], [-9.63, 0.43, 55.09], [-12.12, 0.44, 53.94], [-0.58, 0.39, 52.47], [-11.24, 6.22, 51.95], [-13.66, 6.19, 50.91], [-9.86, 0.47, 49.58], [-12.28, 0.45, 48.56], [-1.66, 0.49, 48.04], [-11.4, 6.22, 46.55], [-13.9, 6.21, 45.41], [-10.4, 0.46, 44.76], [-12.9, 0.44, 43.61], [-1.36, 0.39, 42.13], [-12.02, 6.22, 41.62], [-0.27, 6.19, 40.58], [-10.64, 0.47, 39.25], [-13.07, 0.45, 38.22], [-9.54, 6.28, 37.71], [-12.19, 6.22, 36.22], [-0.49, 6.25, 35.14], [-11.2, 0.43, 34.39], [-13.68, 0.47, 33.27], [-2.29, 0.52, 31.91], [-12.89, 6.27, 31.25], [-1.18, 6.31, 30.44]], "relaxed_positions_A": [[-1.77, 3.38, 7.4], [-3.55, 3.96, 7.56], [-7.09, 3.96, 7.56], [-5.32, 4.56, 7.48], [-1.78, 0.16, 8.53], [-6.76, 2.29, 8.83], [-3.88, 2.29, 8.84], [-1.77, 2.07, 8.84], [-0.33, 5.46, 9.04], [-3.22, 5.46, 9.05], [-5.32, 5.65, 9.08], [-5.32, 7.57, 9.24], [-1.78, 6.41, 9.47], [-5.32, 1.56, 9.58], [-1.77, 2.2, 10.8], [-5.32, 5.05, 10.96], [-1.77, 6.8, 11.18], [-5.32, 1.8, 11.31], [-1.77, 2.43, 12.54], [-5.32, 5.43, 12.67], [-1.77, 4.16, 12.83], [-1.77, 6.09, 13.0], [-6.75, 6.39, 13.11], [-3.89, 6.39, 13.11], [-5.32, 1.99, 13.24], [-0.34, 1.67, 13.28], [-3.2, 1.67, 13.28], [-5.32, 3.92, 13.58], [-1.77, 7.02, 14.71], [-3.55, 0.07, 14.76], [-7.09, 0.07, 14.76], [-5.32, 0.83, 14.81], [-1.77, 3.94, 15.94], [-6.75, 6.18, 16.24], [-3.89, 6.18, 16.24], [-1.77, 5.86, 16.28], [-0.34, 1.47, 16.41], [-3.21, 1.47, 16.41], [-5.32, 1.77, 16.52], [-5.32, 3.69, 16.69], [-1.77, 2.43, 16.85], [-5.32, 5.43, 16.98], [-1.77, 6.0, 18.22], [-5.32, 1.16, 18.37], [-1.77, 2.8, 18.57], [-5.32, 5.68, 18.72], [-1.77, 6.25, 19.96], [-5.32, 1.53, 20.09], [-1.77, 0.27, 20.25], [-1.77, 2.19, 20.42], [-6.75, 2.49, 20.53], [-3.89, 2.49, 20.53], [-5.32, 5.82, 20.66], [-0.34, 5.5, 20.7], [-3.2, 5.5, 20.7], [-5.32, 0.02, 21.0], [-1.77, 3.13, 22.13], [-3.55, 3.89, 22.18], [-7.09, 3.89, 22.18], [-5.32, 4.66, 22.22], [-1.77, 0.04, 23.36], [-6.76, 2.3, 23.76], [-3.9, 2.3, 23.77], [-1.79, 1.97, 23.69], [-0.34, 5.29, 23.88], [-3.2, 5.3, 23.82], [-5.32, 5.58, 23.95], [-5.32, 7.52, 24.06], [-1.78, 6.26, 24.28], [-5.33, 1.5, 24.47], [-1.7, 2.11, 25.63], [-5.3, 5.04, 25.83], [-1.84, 6.65, 25.99], [-5.35, 1.6, 26.23], [-1.66, 2.28, 27.37], [-5.32, 5.25, 27.57], [-1.68, 4.01, 27.73], [-1.76, 5.96, 27.8], [-6.88, 6.01, 28.06], [-3.85, 6.12, 28.07], [-5.12, 1.7, 28.17], [-0.15, 1.53, 28.0], [-3.09, 1.51, 28.08], [-5.25, 3.65, 28.31], [-8.87, 3.38, 7.4], [-10.64, 3.96, 7.56], [-0.0, 3.96, 7.56], [-12.41, 4.56, 7.48], [-8.87, 0.16, 8.53], [-13.85, 2.29, 8.83], [-10.97, 2.29, 8.84], [-8.87, 2.07, 8.84], [-7.42, 5.46, 9.04], [-10.31, 5.46, 9.05], [-12.41, 5.65, 9.08], [-12.41, 7.57, 9.24], [-8.87, 6.41, 9.47], [-12.41, 1.56, 9.58], [-8.86, 2.2, 10.8], [-12.41, 5.05, 10.96], [-8.86, 6.8, 11.18], [-12.41, 1.8, 11.31], [-8.86, 2.43, 12.54], [-12.41, 5.43, 12.67], [-8.86, 4.16, 12.83], [-8.86, 6.09, 13.0], [-13.84, 6.39, 13.11], [-10.98, 6.39, 13.11], [-12.41, 1.99, 13.24], [-7.43, 1.67, 13.28], [-10.3, 1.67, 13.28], [-12.41, 3.92, 13.58], [-8.86, 7.02, 14.71], [-10.64, 0.07, 14.76], [0.0, 0.07, 14.76], [-12.41, 0.83, 14.81], [-8.86, 3.94, 15.94], [-13.84, 6.18, 16.24], [-10.98, 6.18, 16.24], [-8.86, 5.86, 16.28], [-7.43, 1.47, 16.41], [-10.3, 1.47, 16.41], [-12.41, 1.77, 16.52], [-12.41, 3.69, 16.69], [-8.86, 2.43, 16.85], [-12.41, 5.43, 16.98], [-8.86, 6.0, 18.22], [-12.41, 1.16, 18.37], [-8.86, 2.8, 18.57], [-12.41, 5.68, 18.72], [-8.86, 6.25, 19.96], [-12.41, 1.53, 20.09], [-8.86, 0.27, 20.25], [-8.86, 2.19, 20.42], [-13.84, 2.49, 20.53], [-10.98, 2.49, 20.53], [-12.41, 5.82, 20.66], [-7.43, 5.5, 20.7], [-10.3, 5.5, 20.7], [-12.41, 0.02, 21.0], [-8.86, 3.13, 22.13], [-10.64, 3.89, 22.18], [0.0, 3.89, 22.18], [-12.41, 4.66, 22.22], [-8.86, 0.04, 23.36], [-13.86, 2.24, 23.55], [-11.0, 2.22, 23.48], [-8.86, 1.96, 23.67], [-7.41, 5.3, 23.83], [-10.27, 5.29, 23.82], [-12.39, 5.56, 23.97], [-12.44, 7.49, 24.13], [-8.85, 6.26, 24.25], [-12.42, 1.52, 24.28], [-9.06, 1.93, 25.58], [-12.24, 5.09, 25.85], [-8.83, 6.7, 25.95], [-12.37, 1.96, 25.97], [-9.15, 2.35, 27.28], [-12.33, 5.43, 27.57], [-9.28, 4.11, 27.38], [-8.9, 5.98, 27.74], [-13.84, 6.31, 27.87], [-10.86, 6.3, 28.12], [-12.45, 2.0, 27.91], [-7.69, 1.85, 28.13], [-10.55, 1.61, 28.12], [-12.45, 3.88, 28.42], [-9.05, 0.44, 59.8], [-4.42, 2.36, 58.94], [-7.99, 2.37, 58.29], [-3.63, 0.43, 56.91], [-6.1, 0.43, 55.76], [-2.62, 2.36, 55.09], [-5.11, 2.37, 53.94], [-7.75, 2.32, 52.47], [-4.23, 0.43, 51.95], [-6.66, 0.4, 50.91], [-2.85, 2.4, 49.58], [-5.28, 2.38, 48.56], [-8.84, 2.42, 48.04], [-4.4, 0.42, 46.55], [-6.89, 0.42, 45.41], [-3.4, 2.39, 44.76], [-5.89, 2.37, 43.61], [-8.53, 2.32, 42.13], [-5.02, 0.43, 41.62], [-7.44, 0.4, 40.58], [-3.64, 2.4, 39.25], [-6.06, 2.38, 38.22], [-2.53, 0.49, 37.71], [-5.18, 0.42, 36.22], [-7.67, 0.45, 35.13], [-4.13, 2.35, 34.45], [-6.51, 2.29, 33.14], [-9.2, 2.26, 31.64], [-5.68, 0.49, 30.54], [-8.23, 0.33, 30.02], [-1.96, 2.37, 59.8], [-11.51, 4.29, 58.94], [-0.9, 4.31, 58.29], [-10.72, 2.36, 56.91], [-13.19, 2.37, 55.76], [-9.72, 4.29, 55.09], [-12.2, 4.3, 53.94], [-0.66, 4.25, 52.47], [-11.32, 2.36, 51.95], [-13.75, 2.33, 50.91], [-9.94, 4.33, 49.58], [-12.37, 4.31, 48.56], [-1.75, 4.35, 48.04], [-11.49, 2.35, 46.55], [-13.98, 2.35, 45.41], [-10.49, 4.32, 44.76], [-12.98, 4.3, 43.61], [-1.44, 4.25, 42.13], [-12.11, 2.36, 41.62], [-0.35, 2.33, 40.58], [-10.73, 4.33, 39.25], [-13.15, 4.31, 38.22], [-9.62, 2.42, 37.71], [-12.27, 2.35, 36.22], [-0.54, 2.38, 35.03], [-11.21, 4.3, 34.47], [-13.66, 4.36, 33.3], [-2.17, 4.39, 32.06], [-12.84, 2.38, 31.31], [-1.15, 2.46, 30.54], [-9.05, 4.3, 59.8], [-4.42, 6.22, 58.94], [-7.99, 6.24, 58.29], [-3.63, 4.29, 56.91], [-6.1, 4.3, 55.76], [-2.62, 6.22, 55.09], [-5.11, 6.23, 53.94], [-7.75, 6.18, 52.47], [-4.23, 4.29, 51.95], [-6.66, 4.26, 50.91], [-2.85, 6.26, 49.58], [-5.28, 6.24, 48.56], [-8.84, 6.28, 48.04], [-4.4, 4.28, 46.55], [-6.89, 4.28, 45.41], [-3.4, 6.25, 44.76], [-5.89, 6.23, 43.61], [-8.53, 6.18, 42.13], [-5.02, 4.29, 41.62], [-7.44, 4.26, 40.58], [-3.64, 6.26, 39.25], [-6.06, 6.24, 38.22], [-2.53, 4.35, 37.71], [-5.18, 4.28, 36.22], [-7.58, 4.23, 34.83], [-4.13, 6.24, 34.5], [-6.56, 6.17, 33.28], [-9.18, 6.19, 31.81], [-5.65, 4.31, 31.4], [-8.08, 4.28, 30.34], [-1.96, 6.23, 59.8], [-11.51, 0.43, 58.94], [-0.9, 0.44, 58.29], [-10.72, 6.22, 56.91], [-13.19, 6.23, 55.76], [-9.72, 0.43, 55.09], [-12.2, 0.44, 53.94], [-0.66, 0.39, 52.47], [-11.32, 6.22, 51.95], [-13.75, 6.19, 50.91], [-9.94, 0.47, 49.58], [-12.37, 0.45, 48.56], [-1.75, 0.49, 48.04], [-11.49, 6.22, 46.55], [-13.98, 6.21, 45.41], [-10.49, 0.46, 44.76], [-12.98, 0.44, 43.61], [-1.44, 0.39, 42.13], [-12.11, 6.22, 41.62], [-0.35, 6.19, 40.58], [-10.73, 0.47, 39.25], [-13.15, 0.45, 38.22], [-9.62, 6.28, 37.71], [-12.27, 6.22, 36.22], [-0.53, 6.25, 35.06], [-11.24, 0.44, 34.44], [-13.65, 0.47, 33.24], [-2.23, 0.49, 31.95], [-12.85, 6.26, 31.24], [-1.16, 6.28, 30.46]], "largest_force_eV_per_A": 0.07}, "run_times": ["structure search with the learned potential PET-MAD and D3 (288 atoms): 818 s on 16 vCPUs (Intel Xeon).", "r²SCAN+rVV10 potentials and edges of a bulk crystal in our DFT code, 2 runs (10 to 28 atoms): 6 to 9 s each on 16 vCPUs (AMD EPYC).", "HSE06 band edges of a bulk crystal in our DFT code (28 atoms): 12 s on 60 vCPUs (AMD EPYC).", "HSE06 band edges of a bulk crystal in our DFT code (10 atoms): 19 s on 16 vCPUs (AMD EPYC).", "r²SCAN+rVV10 relaxation of a slab in our DFT code, 8 runs (120 to 288 atoms): 189 to 4,139 s each on 16 vCPUs (AMD EPYC, Intel Xeon).", "r²SCAN+rVV10 single point of a slab in our DFT code, 3 runs (288 atoms): 469 to 720 s each on 60 vCPUs (Intel Xeon).", "r²SCAN+rVV10 single point of a slab in our DFT code, 4 runs (120 to 168 atoms): 209 to 383 s each on 16 vCPUs (AMD EPYC, Intel Xeon)."]}